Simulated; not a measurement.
{"material": "amorphous Si₈₁La₁₃Al₆ oxynitride with 9% N", "family": "silicate, aluminate and oxynitride glasses", "design": {"Al": 6, "Mg": 0, "Sr": 0, "La": 13, "Y": 0, "Sc": 0, "Ta": 0, "Ti": 0, "nitrogen": 9}, "nominal_atomic_percent": {"Si": 28.69, "La": 4.61, "Al": 2.12, "O": 58.76, "N": 5.81}, "method": "One small cell of this glass, which a learned potential quenched from the melt. r²SCAN in the DFT code relaxed the atoms without spin, in a cell whose volume the potential had set, and HSE06 was run on the result. A gap lies between a cell's highest filled and lowest empty levels at Γ, so tail and defect states count. The formation energy is from the elements' crystals and O₂ and N₂ molecules, with no correction. The quench is many orders of magnitude faster than any real melt's, and the glass has no hydrogen or pores, so a deposited film may be denser or lighter. This composition may crystallise, unmix or lose nitrogen when it is really melted.", "check_against_measurements": "None of these values has been checked against measurements.", "atoms_in_the_cell": {"Al": 2, "La": 3, "N": 5, "O": 46, "Si": 23}, "shows_crystalline_order": false, "formation_energy_ev_per_atom": -2.803, "r2scan_gap_ev": 3.745, "hse06_gap_ev": 4.675, "relaxation": {"converged": true, "steps": 9, "energy_change_ev": -0.122, "largest_force_left_ev_per_angstrom": 0.041}, "structure_from_the_learned_potential": {"cubic_cell_side_angstrom": 10.427, "positions_angstrom": {"Al": [[4.651, 6.104, 7.853], [0.152, 0.132, 9.381]], "La": [[0.769, 7.311, 7.171], [4.406, 6.375, 1.053], [8.641, 2.073, 7.544]], "N": [[1.473, 0.173, 0.249], [0.289, 3.512, 8.638], [8.024, 6.941, 9.421], [9.1, 5.981, 7.142], [2.671, 2.95, 10.135]], "O": [[5.723, 0.068, 7.257], [7.382, 9.52, 9.809], [4.655, 6.92, 4.038], [8.004, 0.354, 6.124], [5.29, 3.861, 10.363], [9.618, 1.844, 2.265], [4.743, 1.949, 8.705], [3.992, 4.491, 8.177], [3.095, 0.384, 7.33], [0.515, 0.683, 7.717], [1.085, 8.308, 5.254], [3.187, 8.708, 1.061], [9.557, 5.991, 1.091], [7.793, 4.982, 5.016], [1.513, 9.532, 2.896], [5.601, 9.148, 1.256], [7.573, 8.559, 7.38], [4.79, 6.777, 9.431], [2.609, 5.248, 4.536], [1.906, 2.003, 2.166], [7.86, 7.96, 1.497], [9.257, 1.154, 10.022], [6.909, 3.146, 6.633], [1.902, 2.65, 6.557], [9.809, 9.0, 8.872], [0.322, 3.6, 0.879], [7.758, 0.252, 1.645], [5.106, 4.621, 5.236], [6.409, 5.656, 7.279], [4.39, 4.784, 2.624], [7.012, 5.438, 0.985], [10.358, 5.896, 4.719], [1.505, 5.58, 10.271], [7.675, 4.321, 9.112], [1.541, 5.294, 6.97], [4.385, 9.828, 9.366], [1.561, 0.452, 5.203], [0.735, 8.014, 0.78], [9.968, 3.687, 6.107], [3.501, 9.147, 4.683], [4.148, 7.259, 6.596], [3.955, 0.859, 1.04], [1.414, 6.132, 2.444], [6.023, 8.824, 5.316], [0.598, 3.808, 3.488], [7.558, 2.764, 0.812]], "Si": [[1.159, 5.282, 3.828], [0.681, 6.405, 1.016], [0.92, 3.834, 7.136], [2.484, 1.531, 0.722], [4.578, 8.055, 5.235], [6.891, 4.035, 0.111], [6.869, 9.701, 6.424], [4.303, 9.796, 0.531], [7.863, 5.736, 8.217], [8.592, 1.523, 1.047], [1.753, 1.047, 6.698], [8.14, 6.599, 0.656], [9.275, 5.149, 5.701], [6.523, 4.52, 5.964], [0.505, 2.792, 2.26], [4.134, 3.343, 9.275], [1.194, 3.904, 9.961], [1.638, 9.261, 1.313], [8.24, 8.537, 8.836], [7.188, 9.346, 0.981], [4.182, 5.332, 4.104], [1.903, 9.446, 4.489], [4.474, 0.469, 8.146]]}}, "structure_relaxed_by_dft": {"cubic_cell_side_angstrom": 10.427, "positions_angstrom": {"Al": [[4.678, 6.114, 7.892], [0.163, 0.142, 9.361]], "La": [[0.739, 7.315, 7.167], [4.59, 6.481, 1.14], [8.605, 2.015, 7.466]], "N": [[1.478, 0.192, 0.25], [0.274, 3.522, 8.639], [8.034, 6.932, 9.414], [9.092, 5.965, 7.12], [2.658, 2.974, 10.136]], "O": [[5.766, 0.086, 7.26], [7.382, 9.508, 9.809], [4.634, 6.901, 4.06], [8.021, 0.293, 6.065], [5.295, 3.862, 10.366], [9.631, 1.831, 2.246], [4.749, 1.97, 8.702], [3.973, 4.519, 8.207], [3.118, 0.387, 7.319], [0.551, 0.662, 7.71], [1.073, 8.326, 5.262], [3.215, 8.732, 1.049], [9.556, 6.038, 1.12], [7.766, 4.938, 5.003], [1.548, 9.53, 2.903], [5.597, 9.235, 1.271], [7.555, 8.549, 7.386], [4.861, 6.771, 9.476], [2.583, 5.24, 4.536], [1.906, 2.014, 2.176], [7.756, 7.923, 1.48], [9.256, 1.141, 10.0], [6.864, 3.123, 6.645], [1.896, 2.658, 6.582], [9.797, 9.009, 8.872], [0.323, 3.618, 0.885], [7.806, 0.23, 1.647], [5.08, 4.601, 5.235], [6.412, 5.647, 7.269], [4.345, 4.8, 2.611], [7.042, 5.399, 0.992], [10.329, 5.876, 4.714], [1.459, 5.605, 10.25], [7.68, 4.325, 9.114], [1.523, 5.3, 6.971], [4.409, 9.848, 9.356], [1.584, 0.468, 5.197], [0.772, 8.019, 0.792], [9.948, 3.66, 6.101], [3.498, 9.135, 4.723], [4.154, 7.272, 6.641], [3.954, 0.903, 1.033], [1.391, 6.111, 2.453], [6.02, 8.791, 5.326], [0.573, 3.788, 3.502], [7.564, 2.733, 0.779]], "Si": [[1.139, 5.265, 3.832], [0.69, 6.411, 1.027], [0.902, 3.84, 7.14], [2.485, 1.567, 0.727], [4.568, 8.036, 5.26], [6.892, 4.013, 0.091], [6.871, 9.677, 6.404], [4.301, 9.844, 0.519], [7.869, 5.725, 8.204], [8.611, 1.508, 1.026], [1.776, 1.056, 6.695], [8.133, 6.58, 0.645], [9.245, 5.115, 5.686], [6.504, 4.494, 5.962], [0.5, 2.794, 2.257], [4.13, 3.354, 9.284], [1.167, 3.928, 9.953], [1.665, 9.278, 1.315], [8.235, 8.533, 8.832], [7.179, 9.358, 0.974], [4.154, 5.311, 4.1], [1.909, 9.45, 4.509], [4.502, 0.486, 8.128]]}}, "run_times": ["a learned potential's quench at 7 K/ps in LAMMPS, 4 melts to a run, 4 runs (398 to 401 atoms): 4,586 to 4,746 s each on 4 vCPUs (AMD EPYC).", "a learned potential's quench of 6 small cells in LAMMPS (79 atoms): 172 s on 4 vCPUs (Intel Xeon).", "r²SCAN relaxation, 6 runs (79 to 82 atoms): 53 to 80 s each on 16 vCPUs (Intel Xeon).", "r²SCAN single point, 6 runs (79 to 82 atoms): 9 to 13 s each on 16 vCPUs (Intel Xeon).", "HSE06 single point, 6 runs (79 to 82 atoms): 17 to 41 s each on 16 vCPUs (Intel Xeon)."]}